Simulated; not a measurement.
{"series": "On Fe(110) with an adatom, one Fe atom takes 2 Cl and then one CO after another", "what_changes": "their number", "about": "These values are gathered from the members' own records, and the series may have further members that aren't given here. A pair of members is compared in the methods that have both. The methods disagree on it if two put it in opposite orders, each by more than any stated margin, and it's otherwise too close to tell if one is within that margin. Signs are counted likewise. A percentage is null where the mean size is within the margin. Agreement between methods doesn't show that they're right.", "quantities": [{"quantity": "the energy of the whole removal from this site, in eV", "methods_and_checks": ["A model of a step in thermal atomic layer etching. Materials and reagents are varied systematically, so this pair needn't be a known or workable etch. Each value is the energy of its equation's right side less the left, so a large positive one is a very unfavourable step. What isn't in square brackets is a gas. Each gas is the one written molecule, though some would condense or form dimers, as those of Al and Ga do strongly. Plane-wave PAW DFT, with no zero-point terms. Learned potentials proposed the structures, r²SCAN+rVV10 converged them, and any other method is a single point on those. RPBE has no dispersion term, so can put a state that dispersion binds, as it does a large adsorbed molecule, far too high. This sort of step hasn't been checked against measurements on surfaces."], "members": [{"member": "1", "note": "[surface] + 2 HCl + CO → [flat surface] + FeCl₂(CO) + H₂. No carbonyl was checked against measurements, and these methods may all bind CO far too strongly. The hybrids bind two CO to gaseous CoCl₂, NiCl₂ and CuCl 24 to 59% more weakly than r²SCAN+rVV10 does. Its own record lists a doubt.", "r²SCAN+rVV10": -0.95, "rev-vdW-DF2": -0.78, "RPBE": -0.96}, {"member": "2", "note": "[surface] + 2 HCl + 2 CO → [flat surface] + FeCl₂(CO)₂ + H₂. No carbonyl was checked against measurements, and these methods may all bind CO far too strongly. The hybrids bind two CO to gaseous CoCl₂, NiCl₂ and CuCl 24 to 59% more weakly than r²SCAN+rVV10 does. Its own record lists a doubt.", "r²SCAN+rVV10": -1.83, "rev-vdW-DF2": -1.68, "RPBE": -1.58}], "agreement": {"margin": 0.03, "all methods but RPBE": {"on_each_member's_sign": {"agree": 2, "disagree": 0}, "on_each_pair's_order": {"agree": 1, "disagree": 0}}, "all methods": {"on_each_member's_sign": {"agree": 2, "disagree": 0}, "on_each_pair's_order": {"agree": 1, "disagree": 0}}, "rev-vdW-DF2 against r²SCAN+rVV10": {"on_each_member's_sign": {"agree": 2, "disagree": 0}, "on_each_pair's_order": {"agree": 1, "disagree": 0}, "mean_difference": 0.16, "mean_absolute_difference_as_percent_of_the_mean_size": 11.5, "mean_absolute_difference_in_changes_between_members_as_percent_of_their_mean_size": 2.3}, "RPBE against r²SCAN+rVV10": {"on_each_member's_sign": {"agree": 2, "disagree": 0}, "on_each_pair's_order": {"agree": 1, "disagree": 0}, "mean_difference": 0.12, "mean_absolute_difference_as_percent_of_the_mean_size": 9.4, "mean_absolute_difference_in_changes_between_members_as_percent_of_their_mean_size": 29.5}}}, {"quantity": "the energy of the whole removal from the bulk crystal, in eV", "methods_and_checks": ["A model of a step in thermal atomic layer etching. Materials and reagents are varied systematically, so this pair needn't be a known or workable etch. Each value is the energy of its equation's right side less the left, so a large positive one is a very unfavourable step. What isn't in square brackets is a gas. Each gas is the one written molecule, though some would condense or form dimers, as those of Al and Ga do strongly. Plane-wave PAW DFT, with no zero-point terms. Learned potentials proposed the structures, r²SCAN+rVV10 converged them, and any other method is a single point on those. RPBE has no dispersion term, so can put a state that dispersion binds, as it does a large adsorbed molecule, far too high. This sort of step hasn't been checked against measurements on surfaces."], "members": [{"member": "1", "note": "[Fe's share of the crystal] + 2 HCl + CO → FeCl₂(CO) + H₂. No carbonyl was checked against measurements, and these methods may all bind CO far too strongly. The hybrids bind two CO to gaseous CoCl₂, NiCl₂ and CuCl 24 to 59% more weakly than r²SCAN+rVV10 does. Its own record lists a doubt.", "r²SCAN+rVV10": -0.36, "rev-vdW-DF2": 0.05, "RPBE": -0.27}, {"member": "2", "note": "[Fe's share of the crystal] + 2 HCl + 2 CO → FeCl₂(CO)₂ + H₂. No carbonyl was checked against measurements, and these methods may all bind CO far too strongly. The hybrids bind two CO to gaseous CoCl₂, NiCl₂ and CuCl 24 to 59% more weakly than r²SCAN+rVV10 does. Its own record lists a doubt.", "r²SCAN+rVV10": -1.25, "rev-vdW-DF2": -0.84, "RPBE": -0.9}], "agreement": {"margin": 0.03, "all methods but RPBE": {"on_each_member's_sign": {"agree": 1, "disagree": 1}, "on_each_pair's_order": {"agree": 1, "disagree": 0}}, "all methods": {"on_each_member's_sign": {"agree": 1, "disagree": 1}, "on_each_pair's_order": {"agree": 1, "disagree": 0}}, "rev-vdW-DF2 against r²SCAN+rVV10": {"on_each_member's_sign": {"agree": 1, "disagree": 1}, "on_each_pair's_order": {"agree": 1, "disagree": 0}, "mean_difference": 0.41, "mean_absolute_difference_as_percent_of_the_mean_size": 50.9, "mean_absolute_difference_in_changes_between_members_as_percent_of_their_mean_size": 0.0}, "RPBE against r²SCAN+rVV10": {"on_each_member's_sign": {"agree": 2, "disagree": 0}, "on_each_pair's_order": {"agree": 1, "disagree": 0}, "mean_difference": 0.22, "mean_absolute_difference_as_percent_of_the_mean_size": 27.3, "mean_absolute_difference_in_changes_between_members_as_percent_of_their_mean_size": 29.2}}}]}